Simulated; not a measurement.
{"material": "P6₃/mmc Be(10-11) on I4₁/amd TaBO₄(100)", "family": "metals on semiconductors and insulators", "design": {"substrate": "TaBO4", "film": "Be", "fit": 1}, "method": "One abrupt interface between two stoichiometric slabs in vacuum, at 0 K, with the film strained to the substrate. Indices are on the axes of each space group's standard setting. Each crystal was relaxed beforehand in r²SCAN+rVV10 in VASP. The learned potential PET-MAD ranked its faces and endings, and with D3 chose the arrangement, and but for magnetic metals and some other magnets set the film's thinning and inner displacements and each slab's far face, which DFT holds as they are. r²SCAN+rVV10 in our DFT code (PAW, 480 eV, dipole correction) relaxed up to 6 Å on each side of the interface, and the same atoms of each slab alone, for up to three pairs of endings. The values are those of the pair with the highest work of separation less the cost of its two cuts, which is the potential's less what the bare slabs gain in DFT. Band edges are those of the unstrained bulk crystals in HSE06, plus any spin–orbit shift from r²SCAN in VASP, lined up by the atoms' potentials in each slab's middle, and followed to the interface along any field there.", "check_against_measurements": {"summary": "The barriers were compared with published measurements on 249 pairs, whatever face was measured and with a pair's two barriers related by its measured gap, and were 0.45 eV off for electrons and 0.53 for holes (root mean square), with the largest misses on wide gaps. Their differences between two substrates under one metal beat predicting none, though for electrons only narrowly without the gaps of over 5 eV, but those between two metals on one substrate didn't: they were 0.44 eV off against 0.38, though 70% of those measured at 0.2 eV or more had the right sign. The works were compared with those of 62 pairs, mostly from liquid drops on ceramics or glass and then raised by 28% (the median by which the solid metals' calculated surface energies exceed their liquids' measured surface tensions), and were 0.76 J/m² too high on average, most of all on nitrides, SiC and diamond, and their differences were worse than predicting none (1.04 against 0.54 J/m²). The dipole is unchecked. Where two metals' barriers were calculated to differ by 0.65 eV or more, the measured difference was typically a third of that, so a ranking of metals is the calculation's, and may not hold in real contacts. The 25 electron barriers that were calculated at 0.6 eV or less, with 1.5 eV or more for holes, were 0.5 eV too low on average. About a fifth of the library was added after this comparison: most of its magnets, ordered alloys and semimetals, every crystal of over 24 atoms, and those with Pr, Nd or a noble gas. Eleven electron barriers with those metals, seven of them Cr's, were then 0.77 eV off, or 0.43 without Cr on BN, which was 2.2 eV too low. Three more were stopped unfinished.", "properties": {"electron barrier": {"bar": "missed, with an error in a change of substrate of 0.63 eV, against a bar of 0.40 and 1.31 for predicting no change", "least_change_taken_as_resolved": "0.65 eV"}, "hole barrier": {"bar": "missed, with an error in a change of substrate of 0.80 eV, against a bar of 0.40 and 1.71 for predicting no change", "least_change_taken_as_resolved": "0.8 eV"}}, "failed": {"a barrier's change between two metals on one substrate": "an error of 0.44 eV, against a bar of 0.40 and 0.38 for predicting no change", "work of separation": "an error in a change of 1.04 J/m², against a bar of 0.45 and 0.54 for predicting no change"}}, "known_limit": "Against measurements of liquid metals on crystals with a gap, this method's works of separation did worse than predicting no change. They are those of ideal, clean faces, and can be many times the measured ones, above all on diamond, SiC and nitrides.", "warnings": ["Nothing tests how far the two crystals would react in time, or whether this interface could be grown. Other faces, endings or oxygen contents can give very different values."], "substrate": {"formula": "TaBO4", "space_group": "I4_1/amd", "lattice_lengths_A": [6.203, 6.203, 5.486], "face": "(100)", "cells_in_the_ending": 1, "outer_planes_before_relaxing": "O₂, Ta₂B₂O₄ at 1.1 Å, O₂ at 2.2 Å", "on_the_relaxed_bare_face": "each element's outermost atom lies at a depth of 0.0 Å for O, 1.0 Å for B and 1.1 Å for Ta", "hse06_gap_eV": 5.29, "r2scan_rvv10_gap_without_spin_orbit_coupling_eV": 4.11, "spin_orbit_coupling_included": true, "bare_ionisation_energy_eV": 9.0, "bare_electron_affinity_eV": 3.71}, "film": {"formula": "Be", "space_group": "P6_3/mmc", "lattice_lengths_A": [2.261, 2.261, 3.574], "face": "(10-11)", "cells_in_the_ending": 1, "outer_planes_before_relaxing": "Be₂, Be₂ at 1.9 Å", "note": "The lattice lengths are the unstrained crystal's, and the bare levels the strained film's.", "bare_work_function_eV": 5.02}, "fit": "7 cells of Be(10-11) on 2 of TaBO₄(100), with [1-10-1] along [001], in 68.1 Å² and 228 atoms; the film is strained by +4.9% and +0.6% in the plane and −0.6% along its normal", "values": {"electron_barrier_eV": 1.0, "hole_barrier_eV": 4.29, "work_of_separation_J_per_m2": 1.44, "shortest_distance_across_A": 1.51, "interface_dipole_eV": 0.31}, "standard_errors": {}, "definitions": {"electron_barrier_eV": "The substrate's conduction edge less the Fermi level.", "hole_barrier_eV": "The Fermi level less the substrate's valence edge.", "work_of_separation_J_per_m2": "The energy to part the interface into two relaxed slabs, with the film still strained.", "shortest_distance_across_A": "The shortest distance between an atom of the substrate and one of the film.", "interface_dipole_eV": "How far joining raises the film's levels against the substrate's, from where a common vacuum level puts them."}, "search": ["the learned potential PET-MAD, with D3's dispersion, relaxed 32 placings, and has a work of separation of 1.68 J/m² for this one", "TaBO₄ ends, before relaxing and in one cell of its face, in O₂, Ta₂B₂O₄ at 1.1 Å, O₂ at 2.2 Å", "Be ends, before relaxing and in one cell of its face, in Be₂, Be₂ at 1.9 Å"], "other_endings": [], "bonding": "shortest distance across 1.51 Å (Be–O, the film's atom first); contacts within 1.17 times their covalent radii and 0.7 Å of both atoms' shortest: Be–O 8.8 per nm² at 1.51–1.84 Å, Be–Ta 5.9 per nm² at 2.65–3.09 Å", "structure": {"cell_A": [[5.486, 0.0, 0.0], [0.0, 12.406, 0.0], [0.0, 0.0, 40.96]], "symbols": "O O Ta Ta B B O O O O O O O O Ta Ta B B O O O O O O O O Ta Ta B B O O O O O O O O Ta Ta B B O O O O O O O O Ta Ta B B O O O O O O O O Ta Ta B B O O O O O O O O Ta Ta B B O O O O O O O O Ta Ta B B O O O O O O O O Ta Ta B B O O O O O O O O Ta Ta B B O O O O O O O O Ta Ta B B O O O O O O O O Ta Ta B B O O O O O O Be Be Be Be Be Be Be Be Be Be Be Be Be Be Be Be Be Be Be Be Be Be Be Be Be Be Be Be Be Be Be Be Be Be Be Be Be Be Be Be Be Be Be Be Be Be Be Be Be Be Be Be Be Be Be Be Be Be Be Be Be Be Be Be Be Be Be Be Be Be Be Be Be Be Be Be Be Be Be Be Be Be Be Be", "substrate_atoms": 144, "positions_from_the_learned_potential_A": [[4.41, 3.1, 6.62], [5.2, 0.0, 6.62], [1.28, 6.2, 7.75], [2.83, 3.1, 7.75], [5.47, 3.1, 7.58], [4.14, 12.4, 7.58], [1.0, 2.02, 7.57], [3.12, 1.08, 7.57], [1.0, 4.18, 7.57], [3.12, 5.12, 7.57], [5.03, 12.41, 8.85], [4.58, 3.1, 8.85], [1.77, 6.2, 9.7], [2.35, 3.1, 9.7], [4.13, 3.1, 10.82], [5.48, 12.41, 10.82], [2.74, 12.41, 10.82], [1.38, 3.1, 10.82], [3.69, 5.09, 10.83], [0.42, 4.21, 10.83], [3.69, 1.11, 10.83], [0.42, 1.99, 10.83], [2.33, 3.1, 11.93], [1.78, 0.0, 11.93], [4.53, 3.1, 12.81], [5.08, 0.0, 12.81], [1.37, 0.0, 13.92], [2.74, 3.1, 13.92], [0.0, 3.1, 13.92], [4.11, 0.0, 13.92], [0.96, 1.99, 13.92], [3.15, 1.11, 13.92], [0.96, 4.21, 13.92], [3.15, 5.09, 13.92], [5.08, 0.0, 15.03], [4.53, 3.1, 15.03], [1.78, 0.0, 15.91], [2.33, 3.1, 15.91], [4.11, 3.1, 17.02], [0.0, 0.0, 17.02], [2.74, 0.0, 17.02], [1.37, 3.1, 17.02], [3.7, 5.09, 17.02], [0.41, 4.21, 17.02], [3.7, 1.11, 17.02], [0.41, 1.99, 17.02], [2.33, 3.1, 18.13], [1.78, 0.0, 18.13], [4.53, 3.1, 19.01], [5.08, 0.0, 19.01], [1.38, 0.0, 20.1], [2.75, 3.09, 20.08], [0.01, 3.09, 20.11], [4.12, 0.0, 20.13], [0.96, 1.98, 20.1], [3.16, 1.1, 20.12], [0.96, 4.21, 20.13], [3.16, 5.1, 20.13], [5.07, 0.02, 21.28], [4.54, 3.06, 21.22], [1.83, 0.02, 22.14], [2.35, 3.03, 22.08], [4.1, 3.16, 23.18], [0.07, 0.02, 23.25], [2.77, 12.37, 23.24], [1.37, 3.12, 23.15], [3.7, 5.09, 23.13], [0.43, 4.22, 23.1], [3.72, 1.13, 23.54], [0.44, 2.0, 23.2], [2.29, 3.24, 24.27], [1.84, 12.37, 24.33], [4.41, 9.3, 6.62], [5.2, 6.2, 6.62], [1.28, 12.4, 7.75], [2.83, 9.3, 7.75], [5.47, 9.3, 7.58], [4.14, 6.2, 7.58], [1.0, 8.22, 7.57], [3.12, 7.29, 7.57], [1.0, 10.39, 7.57], [3.12, 11.32, 7.57], [5.03, 6.2, 8.85], [4.58, 9.3, 8.85], [1.77, 12.4, 9.7], [2.35, 9.31, 9.7], [4.13, 9.3, 10.82], [5.48, 6.2, 10.82], [2.74, 6.2, 10.82], [1.38, 9.3, 10.82], [3.69, 11.3, 10.83], [0.42, 10.41, 10.83], [3.69, 7.31, 10.83], [0.42, 8.19, 10.83], [2.33, 9.3, 11.93], [1.78, 6.2, 11.93], [4.53, 9.3, 12.81], [5.08, 6.2, 12.81], [1.37, 6.2, 13.92], [2.74, 9.3, 13.92], [0.0, 9.3, 13.92], [4.11, 6.2, 13.92], [0.96, 8.19, 13.92], [3.15, 7.31, 13.92], [0.96, 10.42, 13.92], [3.15, 11.3, 13.92], [5.08, 6.2, 15.03], [4.53, 9.3, 15.03], [1.78, 6.2, 15.91], [2.33, 9.3, 15.91], [4.11, 9.3, 17.02], [0.0, 6.2, 17.02], [2.74, 6.2, 17.02], [1.37, 9.3, 17.02], [3.7, 11.3, 17.02], [0.41, 10.42, 17.02], [3.7, 7.31, 17.02], [0.41, 8.19, 17.02], [2.33, 9.3, 18.13], [1.78, 6.2, 18.13], [4.53, 9.3, 19.01], [5.08, 6.2, 19.01], [1.37, 6.2, 20.09], [2.74, 9.32, 20.1], [5.47, 9.31, 20.13], [4.11, 6.21, 20.11], [0.95, 8.2, 20.14], [3.15, 7.32, 20.13], [0.95, 10.42, 20.13], [3.16, 11.3, 20.13], [5.07, 6.21, 21.22], [4.52, 9.33, 21.26], [1.76, 6.2, 22.12], [2.26, 9.36, 22.15], [4.01, 9.28, 23.25], [5.48, 6.2, 23.17], [2.74, 6.16, 23.16], [1.33, 9.21, 23.25], [3.73, 11.31, 23.22], [0.39, 10.35, 23.57], [3.66, 7.27, 23.2], [0.36, 8.16, 23.16], [2.25, 9.09, 24.35], [1.86, 6.1, 24.39], [1.61, 1.39, 34.34], [2.2, 11.71, 34.08], [4.0, 11.75, 32.73], [2.3, 0.78, 32.34], [2.52, 11.46, 31.01], [0.81, 0.49, 30.67], [2.59, 0.55, 29.3], [3.23, 10.85, 29.02], [1.08, 0.26, 27.67], [3.32, 12.3, 27.32], [3.58, 10.58, 26.13], [1.76, 11.96, 25.79], [2.39, 8.48, 34.34], [2.98, 6.4, 34.08], [4.79, 6.44, 32.73], [3.08, 7.87, 32.34], [3.3, 6.14, 31.01], [1.59, 7.58, 30.67], [3.36, 7.61, 29.32], [3.99, 5.5, 28.99], [1.88, 7.36, 27.61], [4.05, 7.01, 27.32], [4.45, 5.34, 25.98], [2.61, 6.71, 25.69], [0.04, 12.03, 34.34], [0.63, 9.94, 34.08], [2.43, 9.98, 32.73], [0.73, 11.42, 32.34], [0.95, 9.68, 31.01], [4.72, 11.13, 30.67], [1.02, 11.17, 29.33], [1.65, 9.07, 28.99], [5.05, 10.86, 27.69], [1.78, 10.56, 27.33], [2.0, 8.9, 25.92], [0.03, 10.25, 25.31], [0.82, 6.71, 34.34], [1.41, 4.62, 34.08], [3.22, 4.67, 32.73], [1.51, 6.1, 32.34], [1.74, 4.37, 31.01], [0.02, 5.81, 30.67], [1.81, 5.86, 29.32], [2.43, 3.75, 28.96], [0.34, 5.57, 27.66], [2.55, 5.21, 27.27], [2.75, 3.39, 25.76], [1.02, 5.07, 25.55], [3.96, 10.26, 34.34], [4.55, 8.17, 34.08], [0.87, 8.21, 32.73], [4.65, 9.65, 32.34], [4.87, 7.91, 31.01], [3.16, 9.35, 30.67], [4.96, 9.4, 29.36], [0.11, 7.31, 28.98], [3.45, 9.11, 27.7], [0.22, 8.8, 27.33], [0.26, 7.07, 26.13], [4.27, 8.6, 25.84], [4.74, 4.94, 34.34], [5.33, 2.85, 34.08], [1.65, 2.89, 32.73], [5.43, 4.33, 32.34], [0.17, 2.59, 31.01], [3.94, 4.04, 30.67], [0.25, 4.08, 29.32], [0.86, 1.99, 28.97], [4.22, 3.79, 27.66], [0.97, 3.46, 27.22], [0.92, 1.65, 26.04], [4.94, 3.26, 25.75], [3.17, 3.17, 34.34], [3.77, 1.08, 34.08], [0.08, 1.12, 32.73], [3.86, 2.56, 32.34], [4.09, 0.82, 31.01], [2.37, 2.26, 30.67], [4.12, 2.3, 29.31], [4.78, 0.22, 29.0], [2.61, 2.0, 27.53], [4.79, 1.7, 27.33], [5.1, 12.27, 26.09], [4.09, 1.42, 25.2]], "relaxed_positions_A": [[4.41, 3.1, 6.62], [5.2, 0.0, 6.62], [1.28, 6.2, 7.75], [2.83, 3.1, 7.75], [5.47, 3.1, 7.58], [4.14, 12.4, 7.58], [1.0, 2.02, 7.57], [3.12, 1.08, 7.57], [1.0, 4.18, 7.57], [3.12, 5.12, 7.57], [5.03, 12.41, 8.85], [4.58, 3.1, 8.85], [1.77, 6.2, 9.7], [2.35, 3.1, 9.7], [4.13, 3.1, 10.82], [5.48, 12.41, 10.82], [2.74, 12.41, 10.82], [1.38, 3.1, 10.82], [3.69, 5.09, 10.83], [0.42, 4.21, 10.83], [3.69, 1.11, 10.83], [0.42, 1.99, 10.83], [2.33, 3.1, 11.93], [1.78, 0.0, 11.93], [4.53, 3.1, 12.81], [5.08, 0.0, 12.81], [1.37, 0.0, 13.92], [2.74, 3.1, 13.92], [0.0, 3.1, 13.92], [4.11, 0.0, 13.92], [0.96, 1.99, 13.92], [3.15, 1.11, 13.92], [0.96, 4.21, 13.92], [3.15, 5.09, 13.92], [5.08, 0.0, 15.03], [4.53, 3.1, 15.03], [1.78, 0.0, 15.91], [2.33, 3.1, 15.91], [4.11, 3.1, 17.02], [0.0, 0.0, 17.02], [2.74, 0.0, 17.02], [1.37, 3.1, 17.02], [3.7, 5.09, 17.02], [0.41, 4.21, 17.02], [3.7, 1.11, 17.02], [0.41, 1.99, 17.02], [2.33, 3.1, 18.13], [1.78, 0.0, 18.13], [4.53, 3.1, 19.01], [5.08, 0.0, 19.01], [1.37, -0.0, 20.13], [2.76, 3.09, 20.12], [0.01, 3.09, 20.12], [4.12, -0.0, 20.14], [0.97, 1.98, 20.1], [3.16, 1.1, 20.12], [0.97, 4.2, 20.13], [3.15, 5.09, 20.13], [5.07, 0.01, 21.27], [4.54, 3.05, 21.22], [1.83, -0.0, 22.14], [2.36, 3.02, 22.09], [4.11, 3.15, 23.22], [0.06, -0.01, 23.3], [2.77, 12.35, 23.26], [1.39, 3.1, 23.18], [3.72, 5.09, 23.14], [0.44, 4.21, 23.12], [3.73, 1.12, 23.54], [0.44, 1.98, 23.22], [2.32, 3.21, 24.29], [1.84, 12.35, 24.33], [4.41, 9.3, 6.62], [5.2, 6.2, 6.62], [1.28, 12.4, 7.75], [2.83, 9.3, 7.75], [5.47, 9.3, 7.58], [4.14, 6.2, 7.58], [1.0, 8.22, 7.57], [3.12, 7.29, 7.57], [1.0, 10.39, 7.57], [3.12, 11.32, 7.57], [5.03, 6.2, 8.85], [4.58, 9.3, 8.85], [1.77, 12.4, 9.7], [2.35, 9.31, 9.7], [4.13, 9.3, 10.82], [5.48, 6.2, 10.82], [2.74, 6.2, 10.82], [1.38, 9.3, 10.82], [3.69, 11.3, 10.83], [0.42, 10.41, 10.83], [3.69, 7.31, 10.83], [0.42, 8.19, 10.83], [2.33, 9.3, 11.93], [1.78, 6.2, 11.93], [4.53, 9.3, 12.81], [5.08, 6.2, 12.81], [1.37, 6.2, 13.92], [2.74, 9.3, 13.92], [0.0, 9.3, 13.92], [4.11, 6.2, 13.92], [0.96, 8.19, 13.92], [3.15, 7.31, 13.92], [0.96, 10.42, 13.92], [3.15, 11.3, 13.92], [5.08, 6.2, 15.03], [4.53, 9.3, 15.03], [1.78, 6.2, 15.91], [2.33, 9.3, 15.91], [4.11, 9.3, 17.02], [0.0, 6.2, 17.02], [2.74, 6.2, 17.02], [1.37, 9.3, 17.02], [3.7, 11.3, 17.02], [0.41, 10.42, 17.02], [3.7, 7.31, 17.02], [0.41, 8.19, 17.02], [2.33, 9.3, 18.13], [1.78, 6.2, 18.13], [4.53, 9.3, 19.01], [5.08, 6.2, 19.01], [1.37, 6.2, 20.11], [2.74, 9.31, 20.13], [5.48, 9.3, 20.14], [4.11, 6.2, 20.12], [0.96, 8.2, 20.13], [3.15, 7.31, 20.13], [0.96, 10.42, 20.13], [3.16, 11.29, 20.13], [5.08, 6.2, 21.22], [4.52, 9.32, 21.25], [1.77, 6.19, 22.11], [2.27, 9.35, 22.14], [4.03, 9.26, 23.28], [5.5, 6.19, 23.21], [2.76, 6.16, 23.16], [1.33, 9.23, 23.25], [3.74, 11.29, 23.24], [0.38, 10.35, 23.53], [3.69, 7.27, 23.18], [0.37, 8.15, 23.18], [2.24, 9.15, 24.35], [1.87, 6.14, 24.37], [1.55, 1.48, 34.39], [2.14, 11.8, 34.13], [3.94, 11.84, 32.78], [2.24, 0.87, 32.39], [2.46, 11.54, 31.05], [0.75, 0.58, 30.71], [2.55, 0.63, 29.34], [3.19, 10.93, 29.02], [1.05, 0.32, 27.73], [3.28, 12.41, 27.34], [3.55, 10.66, 26.24], [1.74, 12.09, 25.82], [2.33, 8.57, 34.39], [2.92, 6.48, 34.13], [4.73, 6.52, 32.78], [3.02, 7.96, 32.39], [3.25, 6.22, 31.05], [1.53, 7.67, 30.71], [3.31, 7.69, 29.36], [3.96, 5.58, 29.02], [1.83, 7.42, 27.66], [4.01, 7.1, 27.35], [4.41, 5.42, 26.03], [2.53, 6.77, 25.71], [-0.02, 12.11, 34.39], [0.57, 10.02, 34.13], [2.38, 10.07, 32.78], [0.67, 11.5, 32.39], [0.89, 9.77, 31.05], [4.67, 11.21, 30.71], [0.97, 11.25, 29.38], [1.6, 9.15, 29.02], [5.02, 10.95, 27.76], [1.71, 10.62, 27.33], [2.0, 8.96, 25.92], [0.05, 10.3, 25.48], [0.77, 6.8, 34.39], [1.36, 4.71, 34.13], [3.16, 4.75, 32.78], [1.46, 6.19, 32.39], [1.68, 4.45, 31.05], [-0.04, 5.89, 30.71], [1.76, 5.94, 29.37], [2.37, 3.83, 29.0], [0.3, 5.67, 27.71], [2.5, 5.29, 27.3], [2.63, 3.46, 25.81], [0.97, 5.16, 25.65], [3.9, 10.34, 34.39], [4.49, 8.25, 34.13], [0.81, 8.29, 32.78], [4.59, 9.73, 32.39], [4.81, 8.0, 31.05], [3.1, 9.44, 30.71], [4.91, 9.48, 29.41], [0.05, 7.39, 29.02], [3.39, 9.16, 27.76], [0.17, 8.88, 27.35], [0.22, 7.15, 26.14], [4.21, 8.66, 25.86], [4.68, 5.02, 34.39], [5.28, 2.94, 34.13], [1.59, 2.98, 32.78], [5.37, 4.41, 32.39], [0.11, 2.68, 31.05], [3.88, 4.12, 30.71], [0.19, 4.17, 29.36], [0.8, 2.08, 28.98], [4.16, 3.87, 27.7], [0.91, 3.57, 27.26], [0.88, 1.76, 26.16], [4.89, 3.32, 25.78], [3.12, 3.25, 34.39], [3.71, 1.16, 34.13], [0.02, 1.21, 32.78], [3.81, 2.64, 32.39], [4.03, 0.91, 31.05], [2.32, 2.35, 30.71], [4.07, 2.38, 29.36], [4.74, 0.3, 29.06], [2.56, 2.07, 27.56], [4.73, 1.77, 27.37], [5.1, 12.33, 26.1], [4.05, 1.45, 25.23]], "largest_force_eV_per_A": 0.062}, "run_times": ["structure search with the learned potential PET-MAD and D3 (228 atoms): 667 s on 16 vCPUs (AMD EPYC).", "r²SCAN+rVV10 potentials and edges of a bulk crystal in our DFT code (12 atoms): 7 s on 16 vCPUs (AMD EPYC).", "HSE06 band edges of a bulk crystal in our DFT code (12 atoms): 8 s on 16 vCPUs (AMD EPYC).", "r²SCAN+rVV10 relaxation of a slab in our DFT code, 3 runs (84 to 228 atoms): 63 to 688 s each on 16 vCPUs (AMD EPYC).", "r²SCAN+rVV10 single point of a slab in our DFT code, 3 runs (84 to 228 atoms): 28 to 356 s each on 16 vCPUs (AMD EPYC)."]}